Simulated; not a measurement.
{"material": "P2₁3 RhSi(100) on Fd-3m MgIn₂S₄(100)", "family": "metals on semiconductors and insulators", "design": {"substrate": "MgIn2S4", "film": "RhSi", "fit": 1}, "method": "One abrupt interface between two stoichiometric slabs in vacuum, at 0 K, with the film strained to the substrate. Indices are on the axes of each space group's standard setting. Each crystal was relaxed beforehand in r²SCAN+rVV10 in VASP. The learned potential PET-MAD ranked its faces and endings, and with D3 chose the arrangement, and but for magnetic metals and some other magnets set the film's thinning and inner displacements and each slab's far face, which DFT holds as they are. r²SCAN+rVV10 in our DFT code (PAW, 480 eV, dipole correction) relaxed up to 6 Å on each side of the interface, and the same atoms of each slab alone, for up to three pairs of endings. The values are those of the pair with the highest work of separation less the cost of its two cuts, which is the potential's less what the bare slabs gain in DFT. Band edges are those of the unstrained bulk crystals in HSE06, plus any spin–orbit shift from r²SCAN in VASP, lined up by the atoms' potentials in each slab's middle, and followed to the interface along any field there.", "check_against_measurements": {"summary": "The barriers were compared with published measurements on 249 pairs, whatever face was measured and with a pair's two barriers related by its measured gap, and were 0.45 eV off for electrons and 0.53 for holes (root mean square), with the largest misses on wide gaps. Their differences between two substrates under one metal beat predicting none, though for electrons only narrowly without the gaps of over 5 eV, but those between two metals on one substrate didn't: they were 0.44 eV off against 0.38, though 70% of those measured at 0.2 eV or more had the right sign. The works were compared with those of 62 pairs, mostly from liquid drops on ceramics or glass and then raised by 28% (the median by which the solid metals' calculated surface energies exceed their liquids' measured surface tensions), and were 0.76 J/m² too high on average, most of all on nitrides, SiC and diamond, and their differences were worse than predicting none (1.04 against 0.54 J/m²). The dipole is unchecked. Where two metals' barriers were calculated to differ by 0.65 eV or more, the measured difference was typically a third of that, so a ranking of metals is the calculation's, and may not hold in real contacts. The 25 electron barriers that were calculated at 0.6 eV or less, with 1.5 eV or more for holes, were 0.5 eV too low on average. About a fifth of the library was added after this comparison: most of its magnets, ordered alloys and semimetals, every crystal of over 24 atoms, and those with Pr, Nd or a noble gas. Eleven electron barriers with those metals, seven of them Cr's, were then 0.77 eV off, or 0.43 without Cr on BN, which was 2.2 eV too low. Three more were stopped unfinished.", "properties": {"electron barrier": {"bar": "missed, with an error in a change of substrate of 0.63 eV, against a bar of 0.40 and 1.31 for predicting no change", "least_change_taken_as_resolved": "0.65 eV"}, "hole barrier": {"bar": "missed, with an error in a change of substrate of 0.80 eV, against a bar of 0.40 and 1.71 for predicting no change", "least_change_taken_as_resolved": "0.8 eV"}}, "failed": {"a barrier's change between two metals on one substrate": "an error of 0.44 eV, against a bar of 0.40 and 0.38 for predicting no change", "work of separation": "an error in a change of 1.04 J/m², against a bar of 0.45 and 0.54 for predicting no change"}}, "known_limit": "Against measurements of liquid metals on crystals with a gap, this method's works of separation did worse than predicting no change. They are those of ideal, clean faces, and can be many times the measured ones, above all on diamond, SiC and nitrides. Our DFT code often warns that a k-mesh, which is shifted off Γ, lacks the crystal's symmetry. For 107 bulk crystals with that warning, the HSE06 gaps were within 0.1 eV of VASP's. Its effect on the slabs is untested.", "warnings": ["Nothing tests how far the two crystals would react in time, or whether this interface could be grown. Other faces, endings or oxygen contents can give very different values."], "caution": "Some of these results are doubtful; see the notes after them.", "substrate": {"formula": "MgIn2S4", "space_group": "Fd-3m", "lattice_lengths_A": [10.764, 10.764, 10.764], "face": "(100)", "cells_in_the_ending": 1, "outer_planes_before_relaxing": "InS₂, Mg at 1.4 Å, In₂S₄ at 2.8 Å (the cut goes through a plane of In₂S₄, and leaves it partly filled, with InS₂)", "on_the_relaxed_bare_face": "each element's outermost atom lies at a depth of 0.0 Å for S, 0.9 Å for In and 1.6 Å for Mg", "hse06_gap_eV": 2.73, "r2scan_rvv10_gap_without_spin_orbit_coupling_eV": 2.16, "spin_orbit_coupling_included": true, "bare_ionisation_energy_eV": 7.97, "bare_electron_affinity_eV": 5.24}, "film": {"formula": "RhSi", "space_group": "P2_13", "lattice_lengths_A": [4.678, 4.678, 4.678], "face": "(100)", "cells_in_the_ending": 1, "outer_planes_before_relaxing": "RhSi, RhSi at 0.9 Å, RhSi at 2.3 Å", "on_the_relaxed_bare_face": "each element's outermost atom lies at a depth of 0.0 Å for Rh and 0.0 Å for Si", "note": "The lattice lengths are the unstrained crystal's, and the bare levels the strained film's.", "bare_work_function_eV": 4.62}, "fit": "5 cells of RhSi(100) on 2 of MgIn₂S₄(100), with [012] along [001], in 115.9 Å² and 198 atoms; the film is strained by +2.9% and +2.9% in the plane and −1.8% along its normal", "values": {"electron_barrier_eV": 0.32, "hole_barrier_eV": 2.41, "work_of_separation_J_per_m2": 1.04, "shortest_distance_across_A": 2.2, "interface_dipole_eV": -0.94}, "standard_errors": {}, "definitions": {"electron_barrier_eV": "The substrate's conduction edge less the Fermi level.", "hole_barrier_eV": "The Fermi level less the substrate's valence edge.", "work_of_separation_J_per_m2": "The energy to part the interface into two relaxed slabs, with the film still strained.", "shortest_distance_across_A": "The shortest distance between an atom of the substrate and one of the film.", "interface_dipole_eV": "How far joining raises the film's levels against the substrate's, from where a common vacuum level puts them."}, "search": ["the learned potential PET-MAD, with D3's dispersion, relaxed 64 placings, and has a work of separation of 1.19 J/m² for this one", "MgIn₂S₄ ends, before relaxing and in one cell of its face, in InS₂, Mg at 1.4 Å, In₂S₄ at 2.8 Å (the cut goes through a plane of In₂S₄, and leaves it partly filled, with InS₂)", "RhSi ends, before relaxing and in one cell of its face, in RhSi, RhSi at 0.9 Å, RhSi at 2.3 Å", "RhSi is chiral, and the search may have laid it in either hand"], "other_endings": [], "bonding": "shortest distance across 2.20 Å (Si–S, the film's atom first); contacts within 1.17 times their covalent radii and 0.7 Å of both atoms' shortest: Si–S 2.6 per nm² at 2.20–2.24 Å, Rh–S 3.5 per nm² at 2.34–2.57 Å, Rh–In 2.6 per nm² at 2.60–2.93 Å, Rh–Mg 0.9 per nm² at 2.96 Å", "structure": {"cell_A": [[7.612, 7.612, 0.0], [-7.612, 7.612, 0.0], [0.0, 0.0, 44.8]], "symbols": "S In S Mg S S In In S S Mg S S In In S S Mg S S In In S S Mg S S In In S S Mg S S In In S S Mg S S In In S S Mg S In S S In S Mg S S In In S S Mg S S In In S S Mg S S In In S S Mg S S In In S S Mg S S In In S S Mg S S In In S S Mg S In S Rh Si Si Rh Rh Si Si Rh Rh Si Si Rh Rh Si Si Rh Rh Si Si Rh Rh Si Si Rh Rh Si Si Rh Rh Si Si Rh Rh Si Si Rh Rh Si Si Rh Rh Si Si Rh Rh Si Si Rh Rh Si Si Rh Rh Si Si Rh Rh Si Si Rh Rh Si Si Rh Rh Si Si Rh Rh Si Si Rh Rh Si Si Rh Rh Si Si Rh Rh Si Si Rh Rh Si Si Rh Rh Si Si Rh Rh Si Si Rh Rh Si Si Rh", "substrate_atoms": 98, "positions_from_the_learned_potential_A": [[-1.97, 8.13, 7.07], [-3.77, 9.38, 7.84], [2.02, 3.24, 7.52], [-1.04, 7.67, 9.21], [3.93, 5.58, 9.96], [-3.71, 9.56, 10.38], [1.96, 3.84, 9.96], [-1.96, 11.49, 10.58], [-0.1, 9.7, 10.32], [-0.02, 13.24, 10.22], [-3.77, 7.39, 11.62], [-1.71, 11.46, 13.05], [1.86, 3.84, 12.71], [0.11, 5.74, 12.9], [0.07, 1.94, 12.91], [-5.77, 7.64, 12.99], [-1.73, 7.59, 12.98], [3.81, 3.81, 14.26], [0.0, 1.8, 15.53], [0.0, 5.81, 15.53], [-1.9, 7.61, 15.6], [-5.71, 7.61, 15.6], [3.81, 5.81, 15.68], [-3.81, 9.41, 15.68], [-0.0, 11.42, 16.95], [-5.61, 7.61, 18.22], [-2.01, 7.61, 18.22], [-3.81, 9.51, 18.29], [3.81, 5.71, 18.29], [-2.01, 11.42, 18.37], [2.01, 3.81, 18.37], [0.0, 0.0, 19.64], [3.81, 5.65, 20.97], [-3.81, 9.66, 20.93], [1.93, 3.84, 21.02], [-1.95, 11.45, 20.98], [-0.01, 9.66, 21.0], [0.0, 13.18, 20.97], [3.95, 7.63, 22.47], [-1.81, 11.49, 23.68], [1.72, 3.76, 23.75], [-0.11, 5.72, 23.55], [-0.06, 1.85, 23.47], [1.78, 7.56, 23.75], [-1.74, 7.62, 23.81], [3.83, 4.05, 25.39], [-0.13, 5.69, 26.23], [2.35, 6.75, 26.09], [-3.3, 9.37, 25.92], [5.64, 8.13, 7.07], [3.84, 9.38, 7.84], [2.02, 10.85, 7.52], [6.57, 7.67, 9.21], [-3.68, 5.58, 9.96], [3.9, 9.56, 10.38], [1.96, 11.46, 9.96], [-1.96, 3.88, 10.58], [-0.1, 2.09, 10.32], [-0.02, 5.63, 10.22], [3.84, 7.39, 11.62], [-1.71, 3.85, 13.05], [1.86, 11.46, 12.71], [0.11, 13.35, 12.9], [0.07, 9.55, 12.91], [1.84, 7.64, 12.99], [5.88, 7.59, 12.98], [-3.81, 3.81, 14.26], [0.0, 9.41, 15.53], [0.0, 13.42, 15.53], [5.71, 7.61, 15.6], [1.9, 7.61, 15.6], [-3.81, 5.81, 15.68], [3.81, 9.41, 15.68], [-0.0, 3.81, 16.95], [2.01, 7.61, 18.22], [5.61, 7.61, 18.22], [3.81, 9.51, 18.29], [-3.81, 5.71, 18.29], [-2.01, 3.81, 18.37], [2.01, 11.42, 18.37], [0.0, 7.61, 19.64], [-3.81, 5.59, 20.94], [3.8, 9.59, 20.96], [1.93, 11.4, 21.0], [-1.94, 3.8, 20.95], [0.01, 2.04, 20.97], [-0.0, 5.57, 21.0], [-3.64, 7.64, 22.3], [-1.83, 3.75, 23.59], [1.66, 11.41, 23.71], [-0.1, 13.38, 23.48], [-0.1, 9.47, 23.5], [-5.82, 7.57, 23.55], [5.91, 7.63, 24.04], [3.79, 11.35, 25.05], [-3.7, 5.74, 26.44], [-5.23, 7.85, 25.96], [3.48, 9.26, 26.22], [0.12, 12.15, 37.7], [6.26, 6.47, 37.73], [-2.16, 11.43, 37.1], [-6.75, 7.33, 36.96], [-0.24, 10.42, 35.54], [-0.12, 13.05, 35.57], [2.13, 11.22, 34.74], [-2.32, 12.32, 34.67], [0.31, 12.16, 33.38], [6.21, 6.56, 33.3], [-2.11, 11.42, 32.47], [-6.8, 7.23, 32.41], [-0.27, 10.52, 31.12], [-0.1, 13.01, 31.04], [2.12, 11.27, 30.2], [-2.32, 12.36, 30.21], [0.14, 12.19, 28.78], [6.24, 6.6, 28.6], [-2.09, 11.44, 28.03], [-6.69, 7.36, 28.04], [-2.92, 6.06, 37.7], [-4.4, 7.99, 37.73], [-5.21, 5.34, 37.1], [-2.18, 8.85, 36.96], [-3.29, 4.33, 35.54], [-3.16, 6.96, 35.57], [-0.91, 5.13, 34.74], [-5.36, 6.23, 34.67], [-2.73, 6.07, 33.38], [-4.44, 8.08, 33.3], [-5.14, 5.31, 32.46], [-2.25, 8.76, 32.39], [-3.28, 4.37, 31.1], [-3.09, 6.87, 31.01], [-0.88, 5.1, 30.13], [-5.31, 6.16, 30.16], [-2.62, 6.06, 28.79], [-4.42, 8.14, 28.87], [2.29, 12.84, 27.88], [-2.19, 8.98, 27.97], [-1.4, 1.5, 37.7], [-2.88, 3.43, 37.73], [3.93, 8.38, 37.1], [-0.66, 4.28, 36.96], [5.85, 7.38, 35.54], [-1.64, 2.4, 35.57], [-7.0, 8.17, 34.74], [3.77, 9.27, 34.67], [-1.21, 1.5, 33.38], [-2.92, 3.52, 33.3], [3.97, 8.35, 32.47], [-0.73, 4.21, 32.42], [5.81, 7.42, 31.14], [-1.66, 2.35, 31.07], [-7.03, 8.19, 30.25], [3.77, 9.22, 30.19], [-1.29, 1.47, 28.88], [-2.82, 3.5, 28.76], [4.17, 8.22, 28.03], [-0.44, 4.14, 27.97], [-4.44, 10.63, 37.7], [1.69, 4.95, 37.73], [0.88, 2.29, 37.1], [3.91, 5.81, 36.96], [-4.81, 8.9, 35.54], [2.93, 3.92, 35.57], [-2.43, 9.69, 34.74], [0.72, 3.18, 34.67], [-4.25, 10.64, 33.38], [1.64, 5.04, 33.3], [0.94, 2.25, 32.51], [3.82, 5.72, 32.41], [-4.82, 8.94, 31.14], [2.9, 3.87, 31.07], [-2.44, 9.77, 30.22], [0.72, 3.1, 30.27], [-4.37, 10.66, 28.88], [1.7, 5.02, 28.77], [0.93, 2.16, 28.04], [3.97, 5.73, 27.89], [1.65, 7.59, 37.7], [0.17, 9.52, 37.73], [-0.64, 6.86, 37.1], [2.39, 10.37, 36.96], [1.28, 5.86, 35.54], [1.4, 8.49, 35.57], [3.66, 6.65, 34.74], [-0.8, 7.75, 34.67], [1.83, 7.59, 33.38], [0.12, 9.61, 33.3], [-0.6, 6.85, 32.45], [2.31, 10.29, 32.4], [1.21, 5.9, 31.11], [1.43, 8.44, 31.03], [3.64, 6.65, 30.19], [-0.76, 7.85, 30.15], [1.79, 7.54, 28.81], [0.14, 9.69, 28.62], [-0.59, 7.14, 27.85], [2.34, 10.44, 28.06]], "relaxed_positions_A": [[-1.97, 8.13, 7.07], [-3.77, 9.38, 7.84], [2.02, 3.24, 7.52], [-1.04, 7.67, 9.21], [3.93, 5.58, 9.96], [-3.71, 9.56, 10.38], [1.96, 3.84, 9.96], [-1.96, 11.49, 10.58], [-0.1, 9.7, 10.32], [-0.02, 13.24, 10.22], [-3.77, 7.39, 11.62], [-1.71, 11.46, 13.05], [1.86, 3.84, 12.71], [0.11, 5.74, 12.9], [0.07, 1.94, 12.91], [-5.77, 7.64, 12.99], [-1.73, 7.59, 12.98], [3.81, 3.81, 14.26], [0.0, 1.8, 15.53], [0.0, 5.81, 15.53], [-1.9, 7.61, 15.6], [-5.71, 7.61, 15.6], [3.81, 5.81, 15.68], [-3.81, 9.41, 15.68], [0.0, 11.42, 16.95], [-5.61, 7.61, 18.22], [-2.01, 7.61, 18.22], [-3.81, 9.51, 18.29], [3.81, 5.71, 18.29], [-2.01, 11.42, 18.37], [2.01, 3.81, 18.37], [0.0, 0.0, 19.64], [3.81, 5.65, 20.96], [-3.81, 9.66, 20.92], [1.93, 3.84, 21.05], [-1.94, 11.45, 21.0], [-0.0, 9.66, 20.99], [0.01, 13.19, 20.97], [3.94, 7.63, 22.49], [-1.81, 11.48, 23.66], [1.7, 3.77, 23.74], [-0.12, 5.71, 23.55], [-0.08, 1.85, 23.5], [1.75, 7.57, 23.69], [-1.76, 7.6, 23.75], [3.81, 4.09, 25.42], [-0.1, 5.69, 26.24], [2.37, 6.76, 26.07], [-3.24, 9.41, 25.87], [5.64, 8.13, 7.07], [3.84, 9.38, 7.84], [2.02, 10.85, 7.52], [6.57, 7.67, 9.21], [-3.68, 5.58, 9.96], [3.9, 9.56, 10.38], [1.96, 11.46, 9.96], [-1.96, 3.88, 10.58], [-0.1, 2.09, 10.32], [-0.02, 5.63, 10.22], [3.84, 7.39, 11.62], [-1.71, 3.85, 13.05], [1.86, 11.46, 12.71], [0.11, 13.35, 12.9], [0.07, 9.55, 12.91], [1.84, 7.64, 12.99], [5.88, 7.59, 12.98], [-3.81, 3.81, 14.26], [0.0, 9.41, 15.53], [0.0, 13.42, 15.53], [5.71, 7.61, 15.6], [1.9, 7.61, 15.6], [-3.81, 5.81, 15.68], [3.81, 9.41, 15.68], [0.0, 3.81, 16.95], [2.01, 7.61, 18.22], [5.61, 7.61, 18.22], [3.81, 9.51, 18.29], [-3.81, 5.71, 18.29], [-2.01, 3.81, 18.37], [2.01, 11.42, 18.37], [0.0, 7.61, 19.64], [-3.81, 5.6, 20.92], [3.8, 9.58, 20.94], [1.93, 11.4, 21.02], [-1.93, 3.79, 20.96], [0.01, 2.03, 20.98], [-0.0, 5.56, 20.98], [-3.68, 7.64, 22.3], [-1.86, 3.74, 23.58], [1.68, 11.4, 23.71], [-0.08, 13.36, 23.5], [-0.11, 9.46, 23.52], [-5.82, 7.58, 23.56], [5.92, 7.6, 24.04], [3.78, 11.35, 25.1], [-3.65, 5.75, 26.47], [-5.13, 7.86, 25.97], [3.61, 9.18, 26.12], [0.09, 12.17, 37.71], [6.22, 6.49, 37.74], [-2.2, 11.44, 37.11], [-6.78, 7.34, 36.97], [-0.28, 10.44, 35.55], [-0.16, 13.07, 35.58], [2.1, 11.23, 34.75], [-2.36, 12.33, 34.68], [0.27, 12.17, 33.38], [6.17, 6.58, 33.31], [-2.11, 11.41, 32.48], [-6.81, 7.26, 32.43], [-0.23, 10.49, 31.07], [-0.11, 13.01, 31.02], [2.11, 11.25, 30.19], [-2.37, 12.34, 30.23], [0.14, 12.2, 28.75], [6.23, 6.59, 28.57], [-2.09, 11.45, 28.04], [-6.66, 7.37, 28.01], [-2.96, 6.08, 37.71], [-4.44, 8.01, 37.74], [-5.24, 5.35, 37.11], [-2.22, 8.86, 36.97], [-3.32, 4.35, 35.55], [-3.2, 6.98, 35.58], [-0.95, 5.14, 34.75], [-5.4, 6.24, 34.68], [-2.77, 6.08, 33.38], [-4.48, 8.1, 33.31], [-5.17, 5.31, 32.48], [-2.25, 8.81, 32.43], [-3.28, 4.4, 31.08], [-3.12, 6.9, 31.01], [-0.89, 5.1, 30.14], [-5.35, 6.14, 30.17], [-2.65, 6.06, 28.77], [-4.4, 8.11, 28.85], [2.33, 12.77, 27.89], [-2.19, 8.99, 27.97], [-1.44, 1.51, 37.71], [-2.92, 3.44, 37.74], [3.89, 8.4, 37.11], [-0.69, 4.3, 36.97], [5.81, 7.39, 35.55], [-1.68, 2.41, 35.58], [-7.04, 8.18, 34.75], [3.73, 9.28, 34.68], [-1.25, 1.51, 33.38], [-2.96, 3.53, 33.31], [3.97, 8.36, 32.49], [-0.75, 4.26, 32.45], [5.83, 7.41, 31.11], [-1.64, 2.35, 31.08], [-7.03, 8.19, 30.25], [3.79, 9.21, 30.2], [-1.27, 1.47, 28.88], [-2.82, 3.5, 28.77], [4.16, 8.21, 28.02], [-0.46, 4.13, 27.96], [-4.48, 10.64, 37.71], [1.65, 4.96, 37.74], [0.84, 2.31, 37.11], [3.87, 5.82, 36.97], [-4.85, 8.91, 35.55], [2.89, 3.93, 35.58], [-2.47, 9.71, 34.75], [0.69, 3.19, 34.68], [-4.29, 10.65, 33.38], [1.61, 5.05, 33.31], [0.92, 2.25, 32.52], [3.82, 5.76, 32.45], [-4.82, 8.94, 31.11], [2.9, 3.89, 31.08], [-2.46, 9.77, 30.23], [0.69, 3.12, 30.29], [-4.39, 10.65, 28.87], [1.69, 5.04, 28.77], [0.95, 2.19, 28.07], [3.96, 5.71, 27.88], [1.61, 7.6, 37.71], [0.13, 9.53, 37.74], [-0.68, 6.87, 37.11], [2.35, 10.39, 36.97], [1.24, 5.87, 35.55], [1.37, 8.5, 35.58], [3.62, 6.66, 34.75], [-0.84, 7.76, 34.68], [1.8, 7.6, 33.38], [0.08, 9.62, 33.31], [-0.61, 6.86, 32.46], [2.33, 10.32, 32.43], [1.22, 5.9, 31.09], [1.41, 8.46, 31.03], [3.65, 6.63, 30.2], [-0.82, 7.81, 30.15], [1.81, 7.55, 28.83], [0.16, 9.69, 28.64], [-0.58, 7.15, 27.86], [2.41, 10.37, 28.06]], "largest_force_eV_per_A": 0.029}, "notes_on_the_results": {"warnings": ["MgIn₂S₄'s bare levels, and so the dipole, are those of its partly filled plane, and may be far from a real surface's. So may the line-up, where the crystals hardly bond.", "The joined cell has rearranged, moving an atom of S in MgIn₂S₄ by 4.0 Å, and another search could end elsewhere.", "Alone, the slab of MgIn₂S₄ has rearranged, moving an atom of S by 3.7 Å, much as in the joined cell. Its bare levels are that slab's, and the work is measured against it."]}, "run_times": ["structure search with the learned potential PET-MAD and D3 (198 atoms): 722 s on 16 vCPUs (AMD EPYC).", "r²SCAN+rVV10 potentials and edges of a bulk crystal in our DFT code (14 atoms): 9 s on 16 vCPUs (AMD EPYC).", "HSE06 band edges of a bulk crystal in our DFT code (14 atoms): 21 s on 16 vCPUs (Intel Xeon).", "r²SCAN+rVV10 relaxation of a slab in our DFT code, 3 runs (98 to 198 atoms): 119 to 579 s each on 16 vCPUs (AMD EPYC).", "r²SCAN+rVV10 single point of a slab in our DFT code (198 atoms): 281 s on 60 vCPUs (Intel Xeon).", "r²SCAN+rVV10 single point of a slab in our DFT code, 2 runs (98 to 100 atoms): 123 to 205 s each on 16 vCPUs (AMD EPYC, Intel Xeon)."]}